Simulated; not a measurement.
{"property": "nucleation of a metal on a surface: a small cluster, flat against heaped", "metal": "Ir", "atoms": 2, "substrate": "α-cristobalite SiO₂(101) with 2.4 OSiMe₃ and 2.4 OH per nm²", "series": ["Ir clusters on α-cristobalite SiO₂(101) with 2.4 OSiMe₃ and 2.4 OH per nm², by the number of atoms", "Clusters of 2 atoms on α-cristobalite SiO₂(101) with 2.4 OSiMe₃ and 2.4 OH per nm², by the metal", "Clusters of 2 Ir atoms, by the substrate"], "slab": "The slab was cut from the bulk crystal, with two sheets of tetrahedra. Its lowest layers are held at the bulk's places, and their cut bonds are capped with H. Its top was annealed with the learned potential PET-MAD-S 1.6, and r²SCAN+rVV10 then chose among several forms. SiMe₃ took the place of H in half of the silanols. Its cell has 160 atoms. The groups are crowded, and this is one of several ways to place them.", "method": "Plane-wave PAW DFT, with a dipole correction, a 2×2 k-mesh and 0.03 eV of Gaussian smearing, from which the energies are extrapolated to none. r²SCAN+rVV10 (cutoff 570 eV) chose the structures. PBEsol (510 eV) and rev-vdW-DF2 (510 eV) relaxed those again wherever they give a value, with no wider search. All are on r²SCAN+rVV10's lattice. HSE06+D3(BJ) (510 eV) gives single points on r²SCAN+rVV10's structures. In the DFT code each final energy had a search for lower electronic states with collinear spins, which doesn't try every magnetic order. There is no spin–orbit, zero-point or thermal term, and no vibrations were calculated. The free atom is in each method's lowest state, which needn't be the real atom's.", "search": "The learned potentials PET-MAD-S v1.6.0 and PET-OMat-S v1.0.0 (with D3) and a third one relaxed 406 random, grown and altered starts, some of them as deep as the lone adatom, and any that split or came within 4.3 Å of its periodic image was dropped. r²SCAN+rVV10 at 450 eV on a 1×1 k-mesh shifted off Γ began to relax 35 of their low structures, and went on with 11, of which 5 had the full settings. A potential also chose some of the relaxations' steps, but every structure here ends on DFT's own forces (at most 0.06 eV/Å, or 0.08 in the other relaxed methods).", "definitions": "A cluster is heaped if an atom sits on top of others, or stands over 1.2 Å above one and clearly further from the slab, so an upright one counts. Any other is called flat, and can be tilted, puckered or even three-dimensional. Either may be a saddle. One under which a bond of the slab has parted counts apart, as reacted. Reactions, alloying and defects weren't searched for. But for their difference, the energies are of the lower of flat and heaped, and a positive binding is a gain.", "known_errors": "This method missed our own marks against measurements. In r²SCAN+rVV10, dimers' binding on metals had a median error of 47% (0.09 eV; always guessing the measured median gives 34%), too strong in 6 of 14, with the right sign in 10 of 11 changes over 0.1 eV. Lone atoms' binding, nearly all on metals, had a median error of 26% (0.53 eV; always guessing the measured median gives 15%), too strong in 21 of 26, with the right sign in 48 of 62 changes over 0.1 eV. Whether the flat cluster of six is the lower gave the observed wetting in 50 of 59 pairs, and wrongly said 'wets' in 9 and 'does not wet' in 0, while guessing that metals alone are wetted gets 50. No nitride, silica or passivated face was among these. A search of twice the effort from another seed, on 25 random pairs of this sort, ended over 0.1 eV lower for 8 of 129 structures and as much higher for 1 (by at most 1.2 eV, or 11% of that one's binding against free atoms). It found 6 forms that the first hadn't, and missed 3. With a denser mesh (and a metal one layer thicker) or a wider sheet, the binding per atom of 12 clusters of four against free atoms moved by at most 0.09 eV (2%). Heaped less flat moved by at most 0.11 eV (10% of its mean size), but for one case whose new search missed the lowest heap, by 2.0 eV.", "doubts": ["Some of these results are doubtful; see the notes after them."], "energies_eV": {"heaped less flat, for the whole cluster (positive if flat is lower)": {"r²SCAN+rVV10": 0.08, "PBEsol": 0.11, "rev-vdW-DF2": -0.06, "HSE06+D3(BJ)": 0.02}, "binding per atom, against lone adatoms": {"r²SCAN+rVV10": 1.0, "PBEsol": 0.72, "rev-vdW-DF2": 1.07, "HSE06+D3(BJ)": 0.85}, "binding of the last atom, against a lone adatom": {"r²SCAN+rVV10": 2.01, "PBEsol": 1.45, "rev-vdW-DF2": 2.14, "HSE06+D3(BJ)": 1.7}, "energy per atom over the bulk metal": {"r²SCAN+rVV10": 4.73, "PBEsol": 5.05, "rev-vdW-DF2": 4.68}, "binding per atom, against free atoms": {"r²SCAN+rVV10": 2.85, "PBEsol": 3.33, "rev-vdW-DF2": 3.03, "HSE06+D3(BJ)": 2.51}}, "agreement_on_the_sign": {"heaped less flat, for the whole cluster (positive if flat is lower)": "the methods disagree", "binding per atom, against lone adatoms": "all 4 methods agree"}, "reacted_over_the_lowest_intact_in_r²SCAN+rVV10_eV": -2.37, "structures_in_r²SCAN+rVV10": {"surface_cell_ang": [[12.86, 0.0], [-2.05, 12.69]], "flat": {"shape": "a line", "raised_atoms": 0, "distances_between_neighbours_ang": [2.23], "each_atom's_nearest_in_the_slab_ang": ["H 2.24, H 2.33, H 2.47, C 2.58", "O 2.33, H 2.39"], "heights_over_the_clean_slab's_highest_atom_but_H_ang": [-1.41, -1.89], "largest_move_of_a_slab_atom_but_H_ang": 0.58, "bader_charge_e": 0.04, "atoms'_Hirshfeld_moments_muB": [1.8, 2.0], "moment_of_the_cell_muB": 4.0, "highest_filled_and_lowest_empty_level_on_the_mesh_from_the_vacuum_eV": [-4.16, -3.24], "binding_within_the_cluster_lifted_off_and_frozen_eV": 4.08, "binding_of_that_frozen_cluster_to_the_slab_eV": 1.62, "distance_to_its_periodic_image_ang": 10.7, "atoms_from_its_middle_ang": ["Ir 0.32 -1.04 0.24", "Ir -0.32 1.04 -0.24"], "nearest_slab_atoms_ang": ["H 0.60 -3.12 1.01", "H 2.16 -0.41 -1.04", "O -0.92 2.74 -1.72", "H 0.30 3.10 0.79", "H 1.36 -3.10 -0.63", "C 0.62 -3.59 0.01", "H -0.37 -3.54 -0.45", "H -1.69 -2.31 1.74", "O -0.04 0.80 -3.21", "H -1.25 3.63 -1.53", "H -3.47 0.62 -0.14", "Si -0.88 2.17 -3.27", "O 2.93 -0.32 -1.66", "O -1.08 -1.62 -2.70"]}, "heaped": {"shape": "a line", "raised_atoms": 1, "distances_between_neighbours_ang": [2.21], "each_atom's_nearest_in_the_slab_ang": ["H 2.81, H 2.81, H 2.89", "O 2.22, H 2.54"], "heights_over_the_clean_slab's_highest_atom_but_H_ang": [-0.18, -1.8], "largest_move_of_a_slab_atom_but_H_ang": 0.95, "bader_charge_e": 0.04, "atoms'_Hirshfeld_moments_muB": [2.1, 1.7], "moment_of_the_cell_muB": 4.0, "highest_filled_and_lowest_empty_level_on_the_mesh_from_the_vacuum_eV": [-4.33, -3.52], "binding_within_the_cluster_lifted_off_and_frozen_eV": 4.11, "binding_of_that_frozen_cluster_to_the_slab_eV": 1.5, "distance_to_its_periodic_image_ang": 11.6, "atoms_from_its_middle_ang": ["Ir 0.41 -0.63 0.81", "Ir -0.41 0.63 -0.81"], "nearest_slab_atoms_ang": ["O -1.46 1.82 -2.36", "H 1.35 -0.85 -1.91", "H 3.12 0.08 0.68", "H -1.08 -2.91 0.12", "H -1.69 2.74 -2.17", "H -2.90 -1.06 -1.31", "H 1.01 2.63 1.06", "O -0.79 -0.16 -3.87", "H -2.05 -2.67 1.56", "O 2.15 2.64 -1.70", "Si -1.61 1.21 -3.91", "H -1.46 3.56 0.53"]}, "reacted": {"shape": "a line", "distances_between_neighbours_ang": [2.4], "each_atom's_nearest_in_the_slab_ang": ["H 1.55, C 2.03", "C 1.97, Si 2.26"], "heights_over_the_clean_slab's_highest_atom_but_H_ang": [-2.2, -1.2], "slab_bonds_parted": {"C–H": 1, "C–Si": 1}, "largest_move_of_a_slab_atom_but_H_ang": 2.14, "bader_charge_e": -0.26, "atoms'_Hirshfeld_moments_muB": [0.0, 0.0], "moment_of_the_cell_muB": 0.0, "highest_filled_and_lowest_empty_level_on_the_mesh_from_the_vacuum_eV": [-4.06, -2.5], "distance_to_its_periodic_image_ang": 10.7, "atoms_from_its_middle_ang": ["Ir -0.32 1.05 -0.50", "Ir 0.32 -1.05 0.50"], "nearest_slab_atoms_ang": ["H -0.46 1.45 0.99", "C 1.14 -2.59 -0.40", "C -2.26 0.42 -0.58", "Si -1.91 -1.27 0.18", "O -0.89 3.04 -1.68", "H 1.31 -3.23 0.50", "O -0.19 0.95 -2.97", "H 2.11 -2.34 -0.83", "H -2.90 1.09 0.01", "H -2.63 0.42 -1.61", "H 0.54 -3.16 -1.12", "H -1.63 3.57 -1.34", "Si -0.94 2.39 -3.19", "H 2.56 0.78 -1.60", "H -0.72 -4.02 1.06", "H -1.62 4.00 0.55"]}}, "states_in_HSE06+D3(BJ)": {"flat": {"moment_of_the_cell_muB": 4.0, "highest_filled_and_lowest_empty_level_on_the_mesh_from_the_vacuum_eV": [-4.61, -2.55]}, "heaped": {"moment_of_the_cell_muB": 4.0, "highest_filled_and_lowest_empty_level_on_the_mesh_from_the_vacuum_eV": [-4.81, -2.91]}, "clean slab": {"band_edges_from_the_vacuum_on_a_2x2_mesh_through_Gamma_eV": [-7.51, -0.78]}, "D3's_part_of_heaped_less_flat_which_can_jump_with_coordination_eV": 0.07}, "lone_adatom": {"binding_against_the_free_atom_eV": {"r²SCAN+rVV10": 1.85, "PBEsol": 2.61, "rev-vdW-DF2": 1.96, "HSE06+D3(BJ)": 1.66}, "in_r²SCAN+rVV10": {"each_atom's_nearest_in_the_slab_ang": ["H 1.70, H 1.78, C 2.23, C 2.30"], "heights_over_the_clean_slab's_highest_atom_but_H_ang": [-1.31], "largest_move_of_a_slab_atom_but_H_ang": 0.74, "bader_charge_e": -0.02, "atoms'_Hirshfeld_moments_muB": [1.0], "moment_of_the_cell_muB": 1.0, "highest_filled_and_lowest_empty_level_on_the_mesh_from_the_vacuum_eV": [-4.5, -3.42]}}, "free_atom's_unpaired_electrons": {"r²SCAN+rVV10": 3.0, "PBEsol": 3.0, "rev-vdW-DF2": 3.0, "HSE06+D3(BJ)": 3.0}, "bulk_metal_cohesive_energy_eV": {"r²SCAN+rVV10": 7.58, "PBEsol": 8.38, "rev-vdW-DF2": 7.71}, "clean_slab_in_r²SCAN+rVV10": {"band_edges_from_the_vacuum_on_a_2x2_mesh_through_Gamma_eV": [-6.86, -0.93]}, "notes_on_the_results": {"doubts": ["Under the lone adatom, a slab atom over 4.5 Å away moved by 0.7 Å, so its energy may include a change of the surface itself.", "The lone adatom lies 1.3 Å below the slab's highest atom but H, and so in the surface or a hollow of it.", "Under the flat cluster, a slab atom over 4.5 Å away moved by 0.6 Å, so its energy may include a change of the surface itself.", "An atom of the flat cluster lies 1.9 Å below the slab's highest atom but H, and so in the surface or a hollow of it.", "Under the heaped cluster, a slab atom over 4.5 Å away moved by 0.9 Å, so its energy may include a change of the surface itself.", "An atom of the heaped cluster lies 1.8 Å below the slab's highest atom but H, and so in the surface or a hollow of it.", "With 1 and 2 Ir a reacted structure lies lower in r²SCAN+rVV10, so the intact ones that the energies use are only metastable."]}, "run_times": ["relaxations with a learned potential, and not DFT, 6 runs (161 to 162 atoms): 1 to 27 s each on one shared H100.", "search for a cluster's structures on the learned potential PET-MAD-S v1.6.0, 2 runs (161 to 162 atoms): 1,057 to 1,400 s each on 8 vCPUs (AMD EPYC).", "search for a cluster's structures on the learned potential PET-OMat-S v1.0.0, 2 runs (161 to 162 atoms): 1,755 to 1,977 s each on 8 vCPUs (AMD EPYC).", "r²SCAN+rVV10 points of a first look at a cluster, in the DFT code, 15 runs (161 to 162 atoms): 281 to 796 s each on 8 vCPUs (AMD EPYC, Intel Xeon).", "r²SCAN+rVV10 points of a first look at a cluster (first steps chosen on PET-MAD-S v1.6.0, corrected to them), in the DFT code, 11 runs (161 to 162 atoms): 188 to 861 s each on 8 vCPUs (AMD EPYC, Intel Xeon).", "r²SCAN+rVV10 points of a first look at a cluster (first steps chosen on PET-OMat-S v1.0.0, corrected to them), in the DFT code, 11 runs (161 to 162 atoms): 184 to 505 s each on 8 vCPUs (AMD EPYC).", "r²SCAN+rVV10 points that relax a cluster, in the DFT code, 7 runs (161 to 162 atoms): 201 to 760 s each on 8 vCPUs (AMD EPYC, Intel Xeon).", "r²SCAN+rVV10 points that relax a cluster (first steps chosen on PET-OMat-S v1.0.0, corrected to them), in the DFT code, 5 runs (161 to 162 atoms): 305 to 1,181 s each on 8 vCPUs (AMD EPYC, Intel Xeon).", "r²SCAN+rVV10 points that relax a cluster (first steps chosen on PET-MAD-S v1.6.0, corrected to them), in the DFT code, 2 runs (161 to 162 atoms): 911 to 980 s each on 8 vCPUs (AMD EPYC, Intel Xeon).", "r²SCAN+rVV10 points that relax a cluster, with the search for lower states, in the DFT code, 4 runs (162 atoms): 512 to 1,211 s each on 16 vCPUs (AMD EPYC, Intel Xeon).", "r²SCAN+rVV10 points that relax a cluster, with the search for lower states (first steps chosen on PET-OMat-S v1.0.0, corrected to them), in the DFT code, 3 runs (161 to 162 atoms): 423 to 902 s each on 16 vCPUs (AMD EPYC, Intel Xeon).", "search for a cluster's structures at the lone adatom's depth, on the learned potential PET-MAD-S v1.6.0, 3 runs (162 atoms): 314 to 418 s each on 16 vCPUs (AMD EPYC).", "search for a cluster's structures at the lone adatom's depth, on the learned potential PET-OMat-S v1.0.0, 3 runs (162 atoms): 267 to 473 s each on 16 vCPUs (AMD EPYC).", "r²SCAN+rVV10 points of a first look at a cluster (first steps chosen on PET-MAD-S v1.6.0, corrected to them), in the DFT code, 2 runs (162 atoms): 33 to 34 s each on one H100.", "r²SCAN+rVV10 points of a first look at a cluster (first steps chosen on PET-OMat-S v1.0.0, corrected to them), in the DFT code, 5 runs (162 atoms): 26 to 33 s each on one H100.", "r²SCAN+rVV10 points that relax a cluster (first steps chosen on PET-MAD-S v1.6.0, corrected to them), in the DFT code, 2 runs (162 atoms): 32 to 115 s each on one H100.", "PBEsol points that relax a cluster, with the search for lower states, in the DFT code, 2 runs (162 atoms): 808 to 874 s each on 16 vCPUs (AMD EPYC, Intel Xeon).", "rev-vdW-DF2 points that relax a cluster, with the search for lower states, in the DFT code, 2 runs (162 atoms): 1,048 to 1,078 s each on 16 vCPUs (Intel Xeon).", "HSE06+D3(BJ) single point of a cluster on its slab, with the search for lower states, in the DFT code, 3 runs (161 to 162 atoms): 74 to 271 s each on one H200.", "r²SCAN+rVV10 single points of a cluster lifted off its slab, with the search for lower states, in the DFT code, 2 runs (2 atoms): 78 to 114 s each on 8 vCPUs (AMD EPYC).", "r²SCAN+rVV10 relaxation of a clean slab (160 atoms): 491 s on 16 vCPUs (Intel Xeon).", "test of whether clusters break a slab's bonds, on the learned potential PET-MAD-S v1.6.0 (164 atoms): 822 s on 4 vCPUs (AMD EPYC).", "test of whether clusters break a slab's bonds, on the learned potential PET-OMat-S v1.0.0 (164 atoms): 942 s on 4 vCPUs (AMD EPYC).", "drawing of a cluster's random starts, 14 runs (161 to 166 atoms): 2 to 3 s each on 4 vCPUs (AMD EPYC).", "PBEsol relaxation of a clean slab, 2 runs (160 atoms): 266 to 339 s each on 16 vCPUs (Intel Xeon).", "PBEsol points that relax a cluster, with the search for lower states (first steps chosen on PET-OMat-S v1.0.0, corrected to them), in the DFT code (161 atoms): 788 s on 16 vCPUs (Intel Xeon).", "rev-vdW-DF2 relaxation of a clean slab, 2 runs (160 atoms): 228 to 1,029 s each on 16 vCPUs (AMD EPYC, Intel Xeon).", "rev-vdW-DF2 points that relax a cluster, with the search for lower states (first steps chosen on PET-OMat-S v1.0.0, corrected to them), in the DFT code (161 atoms): 266 s on 16 vCPUs (AMD EPYC).", "r²SCAN+rVV10 single point of a clean slab, with the search for lower states, in the DFT code (160 atoms): 132 s on 16 vCPUs (AMD EPYC).", "r²SCAN+rVV10 states of a free atom in the DFT code (1 atoms): 242 s on 8 vCPUs (AMD EPYC).", "r²SCAN+rVV10 relaxation of a bulk metal in the DFT code (1 atoms): 12 s on 8 vCPUs (AMD EPYC).", "r²SCAN+rVV10 single point of a clean slab, for its band edges, in the DFT code (160 atoms): 9 s on one H200.", "PBEsol single point of a clean slab, with the search for lower states, in the DFT code (160 atoms): 150 s on 16 vCPUs (AMD EPYC).", "PBEsol states of a free atom in the DFT code (1 atoms): 33 s on 8 vCPUs (AMD EPYC).", "PBEsol relaxation of a bulk metal in the DFT code (1 atoms): 8 s on 8 vCPUs (AMD EPYC).", "rev-vdW-DF2 single point of a clean slab, with the search for lower states, in the DFT code (160 atoms): 121 s on 16 vCPUs (AMD EPYC).", "rev-vdW-DF2 states of a free atom in the DFT code (1 atoms): 81 s on 8 vCPUs (AMD EPYC).", "rev-vdW-DF2 relaxation of a bulk metal in the DFT code (1 atoms): 10 s on 8 vCPUs (AMD EPYC).", "HSE06+D3(BJ) single point of a clean slab, with the search for lower states, in the DFT code (160 atoms): 59 s on one H200.", "HSE06+D3(BJ) states of a free atom in the DFT code (1 atoms): 86 s on 8 vCPUs (AMD EPYC).", "HSE06+D3(BJ) single point of a clean slab, for its band edges, in the DFT code (160 atoms): 12 s on one H200."]}